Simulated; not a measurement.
{"series": "Pairs of a vacancy of Si with a defect between the sites in silicon, at the charge 0", "what_changes": "the partner", "about": "These values are gathered from the members' own records, and the series may have further members that aren't given here. A pair of members is compared in the methods that have both. The methods disagree on it if two put it in opposite orders, each by more than any stated margin, and it's otherwise too close to tell if one is within that margin. Signs are counted likewise. A percentage is null where the mean size is within the margin. Agreement between methods doesn't show that they're right.", "quantities": [{"quantity": "the relaxation volume, in Å³", "methods_and_checks": ["Plane-wave PAW DFT, from supercells' stresses, with each method on its own lattice. Against measurements, and as a share of their mean size, HSE06 missed the volumes of 12 dopants in Si, Ge, GaAs and diamond by 20% on average, the pressure shifts of 16 levels in Si, Ge, GaAs and InP by 19%, and the traceless dipoles of 6 defects in Si and diamond by 26%, with every clear sign right. Most of those levels' shifts are largely the band's own. No other host was checked, and so no oxide or nitride."], "members": [{"member": "an interstitial Cl", "HSE06": 12.2, "DD-r²SCAN": 12.5, "r²SCAN": 11.9}, {"member": "an interstitial F", "HSE06": -5.4, "DD-r²SCAN": -4.4, "r²SCAN": -3.7}, {"member": "an interstitial H", "HSE06": -9.6, "DD-r²SCAN": -8.4, "r²SCAN": -8.1}, {"member": "an interstitial O", "HSE06": -15.8, "DD-r²SCAN": -14.2, "r²SCAN": -13.3}], "agreement": {"margin": 0.7, "all methods": {"on_each_member's_sign": {"agree": 4, "disagree": 0}, "on_each_pair's_order": {"agree": 6, "disagree": 0}}, "DD-r²SCAN against HSE06": {"on_each_member's_sign": {"agree": 4, "disagree": 0}, "on_each_pair's_order": {"agree": 6, "disagree": 0}, "mean_difference": 1.03, "mean_absolute_difference_as_percent_of_the_mean_size": 9.5, "mean_absolute_difference_in_changes_between_members_as_percent_of_their_mean_size": 4.6}, "r²SCAN against HSE06": {"on_each_member's_sign": {"agree": 4, "disagree": 0}, "on_each_pair's_order": {"agree": 6, "disagree": 0}, "mean_difference": 1.35, "mean_absolute_difference_as_percent_of_the_mean_size": 14.0, "mean_absolute_difference_in_changes_between_members_as_percent_of_their_mean_size": 9.8}}}]}